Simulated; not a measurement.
{"reaction": "Ru(CH2CHCHCH2)(PhEt) + OH → Ru(cyclo[C(CH2CH2)CHCHCHCHCH])(CH2CHCHCH2) + H2O", "what": "Abstraction in the gas: OH takes H from C.", "abbreviations": {"PhEt": "ethylbenzene, C8H10", "CH2CHCHCH2": "butadiene"}, "about": "One reaction of two uncharged molecules in the gas. The first is a precursor for atomic layer or chemical vapour deposition, a fragment of one or the product of its earlier exchanges, and the other a co-reactant, etchant, by-product or radical that it may meet. Such reactions run where doses overlap, and are only analogues of those on a surface. The reaction was listed by rule, so the same pair may react faster in another way, and its molecules may never have been made. Each is taken as a monomer, though some, such as BH3 and many of Al's, dimerise. Formulas show which atoms are joined, and no multiple bonds.", "method": {"program": "PySCF 2.15.1, in Gaussian basis sets with density fitting. Elements beyond Kr have scalar-relativistic core potentials, and lighter ones no relativity.", "search": "The learned potential OrbMol-v2 searched each molecule's shapes, conformers and spins. It sought the path from random guesses with the bonds half made, and by drawing the free molecules together, and followed each saddle down on both sides. Isomers of one complex are taken to interconvert freely.", "structures": "The lowest few forms of each molecule and the lowest path's saddles were relaxed in ωB97X-D3(BJ), in def2-TZVP with def2-SVP on C and H. So were that path's intermediates, and the reactants' complex and the deepest one where the potential binds them by over 34 kJ/mol, in one whole spin. That functional also gave the harmonic vibrations (by finite differences), the dipoles, the Mayer bond orders and the Hirshfeld charges, whose free atoms are spherical, spin-restricted Hartree–Fock ones.", "energies": "Single points on those structures in def2-TZVPD, with no counterpoise correction. ωB97M-V is the main method, and each molecule has the spin that is lowest in it. Open shells are unrestricted, and so is a singlet saddle, pair's complex or molecule with a partly filled d shell, where ωB97X-D3(BJ) finds that lower. Those states were tested for stability only in that functional, from which the others start. The d⁰ molecules of Cr, Ru and Os were tested too, unless a doubt says otherwise, but are taken as open shells only where all four functionals prefer that by 8 kJ/mol or more, since exact exchange favours it. Other singlet molecules are restricted and untested. r²SCAN has no exact exchange, and usually puts barriers too low. Spin–orbit coupling is left out, but for the levels of free O, OH and halogen atoms, which are from separate first-order PBE0 runs in our DFT code.", "thermal_terms": "Ideal gases at 1 bar, of rigid rotors with unscaled harmonic vibrations, each in one conformer. The entropy of modes under about 100 cm⁻¹ is damped by Grimme's formula. All the methods share these terms.", "rates": "Transition-state theory from the free reactants over each saddle, with Eckart's tunnelling. That is in series with their meeting, as hard spheres 5 Å across, and with the products' parting, by detailed balance with such a meeting (or for a single product, with its falling apart at kT/h). They're forward rates, in the limit of high pressure, with any complex in a steady state. An error of 10 kJ/mol changes one eightfold at 300 °C. The shared entropies' error can be tenfold too, and isn't in the spread."}, "known_errors": ["Against measurements on small molecules, ωB97M-V missed three of our five marks. Its reaction enthalpies are off by 7 kJ/mol on average (8%) in 27 cases with no transition metal, which passed, and by 20 (24%) in 14 with one, which missed. Its 16 rates of abstraction are off threefold on average, which passed. Its 12 other rates are off twentyfold, and their changes between like cases by 106%, which missed. The worst are its only two of transition metals: Ti(NMe2)4 with NH3 is ten million times too slow, for no known reason, and Fe(CO)4 with H2, which changes spin, 20,000 times too fast. Its 20 activation energies are off by 7 kJ/mol (42%), which missed. In that order CCSD(T), which lacks that Ti case, is off by 6%, 16%, elevenfold, eightfold and 21%. Four more cases have no calculated rate. Nearly all the rates are of silanes and germanes, and none is of Mo, W, Ru, Rh or Ir, nor of an exchange between centres, a silylation, an addition to an oxo or a transfer of O.", "In 47 random cases with a rate, most of them small, a separate search from other random starts gave one over ten times higher in 1 (2%), by 300,000 times, and over ten times lower in 2.", "DFT refines only the potential's lowest saddle for a stage, unless that fails. "], "molecules": {"Ru(CH2CHCHCH2)(PhEt)": {"spin": "singlet", "reacting_bonds": ["C–H 1.10 Å, order 0.97"], "charges_e": ["Ru +0.32", "C -0.12"], "dipole_D": 2.41, "symmetry_number": 1}, "OH": {"spin": "doublet", "dipole_D": 1.75, "symmetry_number": 1}, "Ru(cyclo[C(CH2CH2)CHCHCHCHCH])(CH2CHCHCH2)": {"spin": "doublet", "charges_e": ["Ru +0.32"], "dipole_D": 2.38, "symmetry_number": 1}, "H2O": {"spin": "singlet", "reacting_bonds": ["O–H 0.96 Å, order 1.00"], "dipole_D": 2.05, "symmetry_number": 2}}, "reaction_enthalpy_at_298_K_kJ_mol": {"ωB97M-V": -67.5, "PW6B95-D3(BJ)": -68.0, "PBE0-D3(BJ)": -70.0, "r²SCAN-D4": -76.3, "range": "8.8 kJ/mol, 12% of their mean size", "signs": "agree"}, "of_which_zero_point_kJ_mol": -5.6, "reaction_entropy_at_298_K_J_mol_K": 10.2, "ωB97M-V_reaction_free_energy_at_1_bar_kJ_mol": {"100 °C": -71.6, "200 °C": -73.1, "300 °C": -74.8, "400 °C": -76.5}, "paths": [{"whole_spin": "doublet", "tries": 224, "path": "The lowest found. A lower one may exist.", "stages": [{"saddle_between": "the reactants' complex and the products' complex, by descents on the potential, whose saddle is like this one", "imaginary_mode_cm-1": "1213i", "enthalpy_over_the_free_reactants_at_298_K_kJ_mol": {"ωB97M-V": -16.3, "PW6B95-D3(BJ)": -25.4, "PBE0-D3(BJ)": -28.2, "r²SCAN-D4": -39.3, "range": "23.0 kJ/mol, 84% of their mean size", "signs": "agree"}, "of_which_zero_point_kJ_mol": -3.6, "entropy_at_298_K_J_mol_K": -155.5, "parting": ["C–H 1.23 Å, order 0.66"], "forming": ["O–H 1.29 Å, order 0.41"], "charge_on_the_first_reactants_atoms_e": 0.16, "spin_on_them": 0.41, "structure_Å": "Ru 0.00 0.00 0.00; C -0.78 -1.99 0.20; H -1.74 -2.12 -0.32; H -0.10 -2.84 0.07; C -0.73 -1.33 1.47; H -0.09 -1.66 2.30; C -1.42 -0.08 1.56; H -1.32 0.55 2.45; C -2.09 0.35 0.36; H -2.46 1.38 0.35; H -2.76 -0.35 -0.15; C 0.10 -1.86 -3.20; H 0.21 -2.54 -2.35; H -1.03 -1.39 -3.09; H 0.05 -2.40 -4.16; C 1.09 -0.71 -3.21; H 0.82 -0.01 -4.02; H 2.09 -1.09 -3.46; C 1.19 0.06 -1.91; C 0.52 1.29 -1.73; H -0.14 1.66 -2.52; C 0.65 2.02 -0.51; H 0.07 2.94 -0.37; C 1.48 1.55 0.53; H 1.57 2.11 1.47; C 2.16 0.31 0.37; H 2.77 -0.10 1.18; C 1.97 -0.44 -0.82; H 2.44 -1.42 -0.91; O -2.05 -0.63 -2.83; H -1.74 -0.35 -1.94"}], "lowest_complexes_found": [{"what": "the reactants' complex", "enthalpy_over_the_free_reactants_at_298_K_kJ_mol": {"ωB97M-V": -137.9, "PW6B95-D3(BJ)": -132.9, "PBE0-D3(BJ)": -130.1, "r²SCAN-D4": -147.4, "range": "17.3 kJ/mol, 13% of their mean size", "signs": "agree"}, "entropy_at_298_K_J_mol_K": -119.7, "parting": ["C–H 1.10 Å, order 0.96"], "forming": ["O–H 2.92 Å, order 0.00"], "other_bonds_between_the_two": ["Ru–O 1.94 Å, order 0.81"], "charge_on_the_first_reactants_atoms_e": 0.3, "spin_on_them": 0.97}]}], "rates": {"°C": [100, 200, 300, 400], "log10_rate_constant_cm3_per_molecule_and_s": {"ωB97M-V": [-12.2, -12.5, -12.7, -12.7], "PW6B95-D3(BJ)": [-11.0, -11.5, -11.8, -12.0], "PBE0-D3(BJ)": [-10.6, -11.2, -11.6, -11.8], "r²SCAN-D4": [-9.5, -10.1, -10.6, -11.0], "range": [2.7, 2.4, 2.1, 1.7]}, "ωB97M-V_log10_chance_per_collision": [-3.0, -3.3, -3.5, -3.6], "ωB97M-V_limited_at_300_°C_by": "a saddle", "ωB97M-V_tunnelling_factor_at_the_highest_saddle": [1.0, 1.0, 1.0, 1.0]}, "doubts": ["Some of these results are doubtful; see the notes after them."], "notes_on_the_results": {"doubts": ["Its highest saddle lies below the free reactants in electronic energy, where transition-state theory overstates the rate. No barrier was sought on the way into the complex before it."]}, "run_times": ["search over shapes, conformers and spins, with the learned potential OrbMol-v2, 2 runs (28 to 29 atoms): 184 to 203 s each on 16 vCPUs (AMD EPYC).", "ωB97X-D3(BJ) relaxations and vibrations, and single points in four functionals, in PySCF (29 atoms): 4,377 s on 8 vCPUs (AMD EPYC).", "search over shapes, conformers and spins, with the learned potential OrbMol-v2, 2 runs (2 to 3 atoms): 9 to 13 s each on 4 vCPUs (Intel Xeon).", "ωB97X-D3(BJ) relaxations and vibrations, and single points in four functionals, in PySCF, 2 runs (2 to 3 atoms): 7 to 18 s each on 4 vCPUs (AMD EPYC).", "ωB97X-D3(BJ) relaxations and vibrations, and single points in four functionals, in PySCF (28 atoms): 6,831 s on 16 vCPUs (AMD EPYC).", "search for a reaction's path, with the learned potential OrbMol-v2, 2 runs (31 atoms): 932 to 1,044 s each on 16 vCPUs (Intel Xeon).", "ωB97X-D3(BJ) saddle search and vibrations, and single points in four functionals, in PySCF (31 atoms): 6,740 s on 16 vCPUs (AMD EPYC).", "ωB97X-D3(BJ) relaxation of a complex, its vibrations, and single points in four functionals, in PySCF (31 atoms): 6,883 s on 16 vCPUs (AMD EPYC)."]}